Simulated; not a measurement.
{"material": "C2/m TiO(20-1) on P4/nmm AcOBr(001)", "family": "metals on semiconductors and insulators", "design": {"substrate": "AcOBr", "film": "TiO", "fit": 1}, "method": "One abrupt interface between two stoichiometric slabs in vacuum, at 0 K, with the film strained to the substrate. Indices are on the axes of each space group's standard setting. Each crystal was relaxed beforehand in r²SCAN+rVV10 in VASP. The learned potential PET-MAD ranked its faces and endings, and with D3 chose the arrangement, and but for magnetic metals and some other magnets set the film's thinning and inner displacements and each slab's far face, which DFT holds as they are. r²SCAN+rVV10 in our DFT code (PAW, 480 eV, dipole correction) relaxed up to 6 Å on each side of the interface, and the same atoms of each slab alone, for up to three pairs of endings. The values are those of the pair with the highest work of separation less the cost of its two cuts, which is the potential's less what the bare slabs gain in DFT. Band edges are those of the unstrained bulk crystals in HSE06, plus any spin–orbit shift from r²SCAN in VASP, lined up by the atoms' potentials in each slab's middle, and followed to the interface along any field there.", "check_against_measurements": {"summary": "The barriers were compared with published measurements on 249 pairs, whatever face was measured and with a pair's two barriers related by its measured gap, and were 0.45 eV off for electrons and 0.53 for holes (root mean square), with the largest misses on wide gaps. Their differences between two substrates under one metal beat predicting none, though for electrons only narrowly without the gaps of over 5 eV, but those between two metals on one substrate didn't: they were 0.44 eV off against 0.38, though 70% of those measured at 0.2 eV or more had the right sign. The works were compared with those of 62 pairs, mostly from liquid drops on ceramics or glass and then raised by 28% (the median by which the solid metals' calculated surface energies exceed their liquids' measured surface tensions), and were 0.76 J/m² too high on average, most of all on nitrides, SiC and diamond, and their differences were worse than predicting none (1.04 against 0.54 J/m²). The dipole is unchecked. Where two metals' barriers were calculated to differ by 0.65 eV or more, the measured difference was typically a third of that, so a ranking of metals is the calculation's, and may not hold in real contacts. The 25 electron barriers that were calculated at 0.6 eV or less, with 1.5 eV or more for holes, were 0.5 eV too low on average. About a fifth of the library was added after this comparison: most of its magnets, ordered alloys and semimetals, every crystal of over 24 atoms, and those with Pr, Nd or a noble gas. Eleven electron barriers with those metals, seven of them Cr's, were then 0.77 eV off, or 0.43 without Cr on BN, which was 2.2 eV too low. Three more were stopped unfinished.", "properties": {"electron barrier": {"bar": "missed, with an error in a change of substrate of 0.63 eV, against a bar of 0.40 and 1.31 for predicting no change", "least_change_taken_as_resolved": "0.65 eV"}, "hole barrier": {"bar": "missed, with an error in a change of substrate of 0.80 eV, against a bar of 0.40 and 1.71 for predicting no change", "least_change_taken_as_resolved": "0.8 eV"}}, "failed": {"a barrier's change between two metals on one substrate": "an error of 0.44 eV, against a bar of 0.40 and 0.38 for predicting no change", "work of separation": "an error in a change of 1.04 J/m², against a bar of 0.45 and 0.54 for predicting no change"}}, "known_limit": "Against measurements of liquid metals on crystals with a gap, this method's works of separation did worse than predicting no change. They are those of ideal, clean faces, and can be many times the measured ones, above all on diamond, SiC and nitrides.", "warnings": ["Nothing tests how far the two crystals would react in time, or whether this interface could be grown. Other faces, endings or oxygen contents can give very different values."], "substrate": {"formula": "AcOBr", "space_group": "P4/nmm", "lattice_lengths_A": [4.295, 4.295, 7.497], "face": "(001)", "cells_in_the_ending": 1, "outer_planes_before_relaxing": "Br, Ac at 1.5 Å, O₂ at 2.7 Å", "on_the_relaxed_bare_face": "each element's outermost atom lies at a depth of 0.0 Å for Br, 1.6 Å for Ac and 2.8 Å for O", "hse06_gap_eV": 5.18, "r2scan_rvv10_gap_without_spin_orbit_coupling_eV": 4.58, "spin_orbit_coupling_included": true, "bare_ionisation_energy_eV": 7.48, "bare_electron_affinity_eV": 2.29}, "film": {"formula": "TiO", "space_group": "C2/m", "lattice_lengths_A": [9.291, 4.128, 5.825], "face": "(20-1)", "cells_in_the_ending": 1, "outer_planes_before_relaxing": "Ti₃O₂, TiO₃ at 2.1 Å, Ti at 2.3 Å", "on_the_relaxed_bare_face": "each element's outermost atom lies at a depth of 0.0 Å for O and 0.3 Å for Ti", "note": "The lattice lengths are the unstrained crystal's, and the bare levels the strained film's.", "bare_work_function_eV": 2.73}, "fit": "2 cells of TiO(20-1) on 3 of AcOBr(001), with [010] along [100], in 55.3 Å² and 114 atoms; the film is strained by +4.0% and +2.7% in the plane and −2.5% along its normal", "values": {"electron_barrier_eV": 0.35, "hole_barrier_eV": 4.84, "work_of_separation_J_per_m2": 0.45, "shortest_distance_across_A": 2.86, "interface_dipole_eV": 0.09}, "standard_errors": {"work_of_separation_J_per_m2": 0.02, "electron_barrier_eV": 0.02, "hole_barrier_eV": 0.02, "interface_dipole_eV": 0.07, "shortest_distance_across_A": 0.04}, "definitions": {"electron_barrier_eV": "The substrate's conduction edge less the Fermi level.", "hole_barrier_eV": "The Fermi level less the substrate's valence edge.", "work_of_separation_J_per_m2": "The energy to part the interface into two relaxed slabs, with the film still strained.", "shortest_distance_across_A": "The shortest distance between an atom of the substrate and one of the film.", "interface_dipole_eV": "How far joining raises the film's levels against the substrate's, from where a common vacuum level puts them.", "standard_errors": "Rough allowances for tied endings, a field in a slab, charge in r²SCAN's bands or a semimetal's gap on the k-mesh. They aren't statistical, and leave out the method's own error."}, "search": ["the learned potential PET-MAD, with D3's dispersion, relaxed 32 placings of 2 pairs of endings, and has a work of separation of 0.79 J/m² for this one", "AcOBr ends, before relaxing and in one cell of its face, in Br, Ac at 1.5 Å, O₂ at 2.7 Å", "TiO ends, before relaxing and in one cell of its face, in Ti₃O₂, TiO₃ at 2.1 Å, Ti at 2.3 Å"], "other_endings": ["in the same DFT with TiO ending in TiO₃, Ti at 0.3 Å, Ti₃O₂ at 2.2 Å, which ranks 0.02 J/m² behind: electron barrier 0.39 eV, hole barrier 4.79 eV, dipole −0.04 eV and work of separation 0.40 J/m², with a bare work function of 2.65 eV for TiO and Ti–Br nearest across (its joined cell's furthest atom, of Ti, moved 0.37 Å)", "another pair of endings ties with the first, in this ranking or in the potential's alone, so its values could have come first"], "bonding": "shortest distance across 2.86 Å (Ti–Br, the film's atom first); contacts within 1.17 times their covalent radii and 0.7 Å of both atoms' shortest: Ti–Br 5.4 per nm² at 2.86–2.90 Å", "structure": {"cell_A": [[4.295, 0.0, 0.0], [0.0, 12.884, 0.0], [0.0, 0.0, 48.0]], "symbols": "Br Ac O O Ac Br Br Ac O O Ac Br Br Ac O O Ac Br Br Ac O O Ac Br Br Ac O O Ac Br Br Ac O O Ac Br Br Ac O O Ac Br Br Ac O O Ac Br Br Ac O O Ac Br Ti O O O Ti O Ti Ti Ti O Ti O O O Ti O Ti Ti Ti O Ti O O O Ti O Ti Ti Ti O Ti O O O Ti O Ti Ti Ti O Ti O O O Ti O Ti Ti Ti O Ti O O O Ti O Ti Ti Ti O", "substrate_atoms": 54, "positions_from_the_learned_potential_A": [[2.14, 0.01, 7.35], [0.0, 2.15, 8.91], [0.01, 0.0, 10.14], [2.15, 2.15, 10.14], [2.15, 0.0, 11.38], [0.0, 2.15, 12.84], [2.15, 0.0, 14.86], [0.0, 2.15, 16.35], [0.0, 0.0, 17.6], [2.15, 2.15, 17.6], [2.15, 0.0, 18.85], [0.0, 2.15, 20.34], [2.15, 0.0, 22.36], [4.29, 2.15, 23.8], [0.01, 0.0, 25.06], [2.15, 2.15, 25.06], [2.15, 0.0, 26.28], [4.29, 2.14, 27.81], [2.14, 4.3, 7.35], [0.0, 6.45, 8.91], [0.01, 4.3, 10.14], [2.15, 6.45, 10.14], [2.15, 4.3, 11.38], [0.0, 6.44, 12.84], [2.15, 4.29, 14.86], [0.0, 6.44, 16.35], [0.0, 4.29, 17.6], [2.15, 6.44, 17.6], [2.15, 4.29, 18.85], [0.0, 6.44, 20.34], [2.15, 4.29, 22.36], [4.29, 6.45, 23.81], [0.01, 4.29, 25.05], [2.15, 6.44, 25.06], [2.15, 4.3, 26.28], [0.0, 6.43, 27.8], [2.14, 8.6, 7.35], [0.0, 10.74, 8.91], [0.01, 8.59, 10.14], [2.15, 10.74, 10.14], [2.15, 8.59, 11.38], [0.0, 10.74, 12.84], [2.15, 8.59, 14.86], [0.0, 10.74, 16.35], [0.0, 8.59, 17.6], [2.15, 10.74, 17.6], [2.15, 8.59, 18.85], [0.0, 10.74, 20.34], [2.15, 8.59, 22.36], [4.29, 10.73, 23.81], [0.01, 8.59, 25.07], [2.15, 10.74, 25.06], [2.15, 8.59, 26.3], [4.29, 10.75, 27.8], [2.14, 6.62, 40.56], [4.29, 10.94, 40.63], [2.14, 8.56, 40.65], [4.29, 6.28, 40.65], [2.14, 10.6, 40.45], [2.14, 6.46, 38.63], [2.14, 8.63, 38.62], [4.29, 10.66, 38.63], [4.29, 6.45, 38.61], [4.29, 8.56, 38.52], [2.14, 10.8, 36.76], [2.14, 8.66, 36.58], [4.29, 6.44, 36.6], [4.29, 10.68, 36.59], [4.29, 8.53, 36.42], [2.14, 10.77, 34.66], [4.29, 6.46, 34.6], [2.13, 8.58, 34.58], [0.0, 10.73, 34.56], [2.14, 6.43, 34.52], [4.29, 8.67, 32.58], [4.28, 6.51, 32.55], [4.28, 10.75, 32.57], [2.14, 8.55, 32.58], [4.29, 12.82, 32.43], [4.28, 8.59, 30.43], [4.29, 10.77, 30.61], [2.13, 12.83, 30.64], [2.13, 8.75, 30.65], [2.14, 10.8, 30.34], [4.29, 0.18, 40.56], [2.14, 4.5, 40.63], [4.29, 2.11, 40.65], [2.14, 12.73, 40.65], [4.29, 4.16, 40.45], [4.29, 0.02, 38.63], [4.29, 2.19, 38.62], [2.14, 4.22, 38.63], [2.14, 0.01, 38.61], [2.14, 2.12, 38.52], [4.29, 4.36, 36.76], [4.29, 2.21, 36.58], [2.14, 12.88, 36.6], [2.14, 4.24, 36.59], [2.14, 2.09, 36.42], [4.29, 4.32, 34.65], [2.14, 0.02, 34.62], [4.28, 2.14, 34.57], [2.15, 4.29, 34.57], [4.29, 12.87, 34.53], [2.14, 2.21, 32.56], [2.14, 0.07, 32.6], [2.13, 4.3, 32.6], [4.29, 2.11, 32.57], [2.14, 6.39, 32.42], [2.14, 2.1, 30.38], [2.14, 4.26, 30.7], [4.28, 6.37, 30.56], [4.28, 2.22, 30.58], [4.28, 4.33, 30.37]], "relaxed_positions_A": [[2.14, 0.01, 7.35], [0.0, 2.15, 8.91], [0.01, 0.0, 10.14], [2.15, 2.15, 10.14], [2.15, 0.0, 11.38], [0.0, 2.15, 12.84], [2.15, 0.0, 14.86], [0.0, 2.15, 16.35], [0.0, 0.0, 17.6], [2.15, 2.15, 17.6], [2.15, 0.0, 18.85], [0.0, 2.15, 20.34], [2.15, 0.0, 22.36], [4.29, 2.13, 23.85], [-0.0, -0.01, 25.13], [2.15, 2.13, 25.1], [2.15, -0.01, 26.36], [4.29, 2.23, 27.84], [2.14, 4.3, 7.35], [0.0, 6.45, 8.91], [0.01, 4.3, 10.14], [2.15, 6.45, 10.14], [2.15, 4.3, 11.38], [0.0, 6.44, 12.84], [2.15, 4.29, 14.86], [0.0, 6.44, 16.35], [0.0, 4.29, 17.6], [2.15, 6.44, 17.6], [2.15, 4.29, 18.85], [0.0, 6.44, 20.34], [2.15, 4.29, 22.36], [4.29, 6.44, 23.81], [-0.0, 4.29, 25.06], [2.15, 6.43, 25.05], [2.15, 4.31, 26.3], [-0.0, 6.42, 27.8], [2.14, 8.6, 7.35], [0.0, 10.74, 8.91], [0.01, 8.59, 10.14], [2.15, 10.74, 10.14], [2.15, 8.59, 11.38], [0.0, 10.74, 12.84], [2.15, 8.59, 14.86], [0.0, 10.74, 16.35], [0.0, 8.59, 17.6], [2.15, 10.74, 17.6], [2.15, 8.59, 18.85], [0.0, 10.74, 20.34], [2.15, 8.59, 22.36], [4.29, 10.73, 23.86], [-0.0, 8.57, 25.07], [2.15, 10.74, 25.11], [2.15, 8.55, 26.32], [4.29, 10.64, 27.84], [2.15, 6.73, 40.67], [4.3, 11.05, 40.73], [2.14, 8.66, 40.75], [4.29, 6.39, 40.75], [2.14, 10.7, 40.55], [2.15, 6.57, 38.73], [2.15, 8.74, 38.72], [4.29, 10.77, 38.73], [4.3, 6.55, 38.71], [4.29, 8.66, 38.63], [2.15, 10.91, 36.86], [2.15, 8.76, 36.69], [4.29, 6.55, 36.7], [4.3, 10.78, 36.69], [4.3, 8.64, 36.52], [2.15, 10.85, 34.75], [4.29, 6.54, 34.71], [2.15, 8.68, 34.68], [0.0, 10.8, 34.67], [2.15, 6.51, 34.63], [4.3, 8.72, 32.69], [4.3, 6.57, 32.67], [4.3, 10.78, 32.68], [2.15, 8.58, 32.68], [4.29, 12.82, 32.54], [4.29, 8.63, 30.57], [4.3, 10.81, 30.72], [2.15, 12.85, 30.79], [2.15, 8.73, 30.76], [2.15, 10.82, 30.44], [4.3, 0.28, 40.67], [2.15, 4.61, 40.73], [4.29, 2.22, 40.75], [2.14, 12.83, 40.75], [4.29, 4.26, 40.55], [4.29, 0.13, 38.73], [4.29, 2.29, 38.72], [2.15, 4.33, 38.73], [2.15, 0.11, 38.71], [2.15, 2.22, 38.63], [4.3, 4.46, 36.86], [4.29, 2.32, 36.69], [2.15, 12.99, 36.7], [2.15, 4.34, 36.69], [2.15, 2.19, 36.52], [4.3, 4.4, 34.75], [2.15, 0.1, 34.74], [4.3, 2.25, 34.67], [2.15, 4.35, 34.68], [4.29, 12.95, 34.64], [2.15, 2.26, 32.66], [2.15, 0.14, 32.74], [2.15, 4.33, 32.7], [4.3, 2.12, 32.68], [2.15, 6.4, 32.51], [2.15, 2.08, 30.5], [2.15, 4.23, 30.82], [4.3, 6.38, 30.7], [4.3, 2.11, 30.7], [4.3, 4.32, 30.48]], "largest_force_eV_per_A": 0.029}, "run_times": ["structure search with the learned potential PET-MAD and D3 (114 atoms): 155 s on 16 vCPUs (AMD EPYC).", "r²SCAN+rVV10 potentials and edges of a bulk crystal in our DFT code (6 atoms): 6 s on 16 vCPUs (AMD EPYC).", "HSE06 band edges of a bulk crystal in our DFT code (6 atoms): 75 s on 16 vCPUs (AMD EPYC).", "r²SCAN+rVV10 relaxation of a slab in our DFT code, 3 runs (54 to 114 atoms): 125 to 3,550 s each on 16 vCPUs (AMD EPYC).", "r²SCAN+rVV10 single point of a slab in our DFT code, 2 runs (114 atoms): 1,139 to 2,272 s each on 60 vCPUs (AMD EPYC, Intel Xeon).", "r²SCAN+rVV10 single point of a slab in our DFT code (54 atoms): 213 s on 16 vCPUs (AMD EPYC).", "r²SCAN+rVV10 relaxation of a slab in our DFT code, 2 runs (60 atoms): 51 to 133 s each on 16 vCPUs (AMD EPYC, Intel Xeon).", "r²SCAN+rVV10 single point of a slab in our DFT code, 2 runs (60 atoms): 47 to 50 s each on 16 vCPUs (AMD EPYC)."]}